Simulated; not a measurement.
{"formula": "Cs7Mg6F19", "space_group": "C2/m", "property": "Bader charges", "method": {"name": "r²SCAN, with Bader's analysis of the density", "program": "our DFT code", "known_error": "In our tests on over 100 crystals, our DFT code's and VASP's mean charges of an element differed by 0.01 e in the median, and by about 0.3 e at most, in perchlorates, where our DFT code's match a calculation with all the electrons."}, "notes": ["A Bader charge is not an oxidation state: in a salt it's usually smaller, and in an alloy it also counts how the atoms share the space.", "Our own script averages the atoms' charges, and gives any maximum of the density on a bond between two like atoms of a non-metal or metalloid to those atoms.", "The remaining notes are on the crystal's structure and ground state.", "The gap of a halide in r²SCAN is typically 25 to 35% too narrow, by our tests."], "values": {"mean_charges_e": {"Cs": 0.92, "Mg": 1.79, "F": -0.9}, "mean_basin_volumes_Å3": {"Cs": 32.5, "Mg": 4.5, "F": 15.2}}, "structure": {"cell": {"a": 15.156, "b": 6.137, "c": 11.919, "beta": 99.92}, "sites": [["Cs", "2a", 0, 0, 0], ["Cs", "4i", 0.0709, 0, 0.6547], ["Cs", "4i", 0.288, 0, 0.9082], ["Cs", "4i", 0.3429, 0, 0.5495], ["Mg", "4i", 0.1536, 0, 0.2712], ["Mg", "4i", 0.3232, 0, 0.2255], ["Mg", "4i", 0.489, 0, 0.1677], ["F", "2b", 0, 0.5, 0], ["F", "4i", 0.127, 0, 0.4229], ["F", "4i", 0.2038, 0, 0.1249], ["F", "4i", 0.4441, 0, 0.3231], ["F", "8j", 0.0727, 0.2544, 0.2163], ["F", "8j", 0.1167, 0.2902, 0.863], ["F", "8j", 0.2383, 0.2899, 0.6886]], "relaxed_in": "r²SCAN", "starting_structure": "a guess, made by putting other elements into another crystal's structure, and relaxing or resizing it with learned potentials"}, "ground_state": {"method": "r²SCAN", "program": "our DFT code", "energy_above_hull_meV_per_atom": 0, "magnetic_order": "none"}, "run_times": {"this_property": ["Our DFT code, r²SCAN single point with Bader charges (32 atoms, 80 k-points): 31 s on 16 vCPUs (Intel Xeon)."]}}